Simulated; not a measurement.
{"formula": "YNi2Sn", "space_group": "Fm-3m", "property": "plasma frequency and Fermi velocity", "method": {"name": "r²SCAN", "program": "The DFT code and BoltzTraP2 26.3.1", "known_error": "In our tests on 28 metals, its plasma frequencies missed the measured ones by 13% in the median and were mostly too high, most of all in the magnets Fe and FeSn, at 1.7 and 2.6 times the measured."}, "notes": ["BoltzTraP2 interpolated the bands from 256 irreducible k-points. The sums over the Fermi surface are at 300 K, without spin–orbit coupling. The plasma frequency is Drude's, unscreened. All electrons are taken to have one mean free path λ, which isn't calculated. Correlations that make electrons heavier are left out."], "caution": "The crystal's structure or ground state is in some doubt; see the notes after the results.", "values": {"plasma_frequency_eV": 3.99, "rms_fermi_velocity_1e5_m_per_s": 3.78, "resistivity_times_mean_free_path_1e-16_ohm_m2": 12.2}, "structure": {"cell": {"a": 6.441}, "sites": [["Y", "4a", 0, 0, 0], ["Ni", "8c", 0.25, 0.25, 0.25], ["Sn", "4b", 0.5, 0.5, 0.5]], "relaxed_in": "r²SCAN", "starting_structure": "a guess, made by putting other elements into a known structure and scaling its cell"}, "ground_state": {"method": "r²SCAN", "program": "dft", "energy_above_hull_meV_per_atom": 109, "magnetic_order": "none"}, "notes_on_the_results": {"notes": ["On their own k-mesh, these sums have 0.71 states per eV and atom at the Fermi level.", "The remaining notes are on the crystal's structure and ground state.", "Another structure of this formula, one built by analogy with a form of YPt₂Sn, in space group P6_3/mmc, lies 79 meV per atom below the crystal."]}, "run_times": {"this_property": ["r²SCAN single point with band energies, 5 runs (4 atoms, 9×9×9 k-mesh): from 4 s (bands at 47 k-points) to 11 s (bands at 320 k-points) on 4 vCPUs, summing to 36 s.", "BoltzTraP2, band interpolation and Boltzmann transport, 3 runs (4 atoms, 4 bands): from 5 s (47 irreducible k-points) to 6 s (256 irreducible k-points) on 4 vCPUs (AMD EPYC), summing to 16 s.", "Together these used 3.5 vCPU-minutes."]}}